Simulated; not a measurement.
{"reaction": "Nb((CH3)3CN)(N(CH3)2)3 + CH3OH → Nb((CH3)3CNH)(N(CH3)2)3(CH3O)", "what": "Addition in the gas: the H–CH3O bond of CH3OH adds across Nb=(CH3)3CN, with CH3O going to Nb.", "abbreviations": {"(CH3)3CN": "tert-butylimido, bound by N"}, "about": "One reaction of two uncharged molecules in the gas. The first is a precursor for atomic layer or chemical vapour deposition, a fragment of one or the product of its earlier exchanges, and the other a co-reactant, etchant, by-product or radical that it may meet. Such reactions run where doses overlap, and are only analogues of those on a surface. The reaction was listed by rule, so the same pair may react faster in another way, and its molecules may never have been made. Each is taken as a monomer, though some, such as BH3 and many of Al's, dimerise. Formulas show which atoms are joined, and no multiple bonds.", "method": {"program": "PySCF 2.15.1, in Gaussian basis sets with density fitting. Elements beyond Kr have scalar-relativistic core potentials, and lighter ones no relativity.", "search": "The learned potential OrbMol-v2 searched each molecule's shapes, conformers and spins. It sought the path from random guesses with the bonds half made, and by drawing the free molecules together, and followed each saddle down on both sides. Isomers of one complex are taken to interconvert freely.", "structures": "The lowest few forms of each molecule and the lowest path's saddles were relaxed in ωB97X-D3(BJ), in def2-TZVP with def2-SVP on C and H. So were that path's intermediates, and the reactants' complex and the deepest one where the potential binds them by over 34 kJ/mol, in one whole spin. That functional also gave the harmonic vibrations (by finite differences), the dipoles, the Mayer bond orders and the Hirshfeld charges, whose free atoms are spherical, spin-restricted Hartree–Fock ones.", "energies": "Single points on those structures in def2-TZVPD, with no counterpoise correction. ωB97M-V is the main method, and each molecule has the spin that is lowest in it. Open shells are unrestricted, and so is a singlet saddle, pair's complex or molecule with a partly filled d shell, where ωB97X-D3(BJ) finds that lower. Those states were tested for stability only in that functional, from which the others start. The d⁰ molecules of Cr, Ru and Os were tested too, unless a doubt says otherwise, but are taken as open shells only where all four functionals prefer that by 8 kJ/mol or more, since exact exchange favours it. Other singlet molecules are restricted and untested. r²SCAN has no exact exchange, and usually puts barriers too low. Spin–orbit coupling is left out, but for the levels of free O, OH and halogen atoms, which are from separate first-order PBE0 runs in our DFT code.", "thermal_terms": "Ideal gases at 1 bar, of rigid rotors with unscaled harmonic vibrations, each in one conformer. The entropy of modes under about 100 cm⁻¹ is damped by Grimme's formula. All the methods share these terms.", "rates": "Transition-state theory from the free reactants over each saddle, with Eckart's tunnelling. That is in series with their meeting, as hard spheres 5 Å across, and with the products' parting, by detailed balance with such a meeting (or for a single product, with its falling apart at kT/h). They're forward rates, in the limit of high pressure, with any complex in a steady state. An error of 10 kJ/mol changes one eightfold at 300 °C. The shared entropies' error can be tenfold too, and isn't in the spread."}, "known_errors": ["Against measurements on small molecules, ωB97M-V missed three of our five marks. Its reaction enthalpies are off by 7 kJ/mol on average (8%) in 27 cases with no transition metal, which passed, and by 20 (24%) in 14 with one, which missed. Its 16 rates of abstraction are off threefold on average, which passed. Its 12 other rates are off twentyfold, and their changes between like cases by 106%, which missed. The worst are its only two of transition metals: Ti(NMe2)4 with NH3 is ten million times too slow, for no known reason, and Fe(CO)4 with H2, which changes spin, 20,000 times too fast. Its 20 activation energies are off by 7 kJ/mol (42%), which missed. In that order CCSD(T), which lacks that Ti case, is off by 6%, 16%, elevenfold, eightfold and 21%. Four more cases have no calculated rate. Nearly all the rates are of silanes and germanes, and none is of Mo, W, Ru, Rh or Ir, nor of an exchange between centres, a silylation, an addition to an oxo or a transfer of O.", "In 47 random cases with a rate, most of them small, a separate search from other random starts gave one over ten times higher in 1 (2%), by 300,000 times, and over ten times lower in 2.", "DFT refines only the potential's lowest saddle for a stage, unless that fails. "], "molecules": {"Nb((CH3)3CN)(N(CH3)2)3": {"spin": "singlet", "charges_e": ["Nb +0.78"], "dipole_D": 0.88, "symmetry_number": 3}, "CH3OH": {"spin": "singlet", "reacting_bonds": ["H–O 0.96 Å, order 0.98"], "dipole_D": 1.78, "symmetry_number": 1}, "Nb((CH3)3CNH)(N(CH3)2)3(CH3O)": {"spin": "singlet", "reacting_bonds": ["Nb–O 1.92 Å, order 0.82", "H–N 1.01 Å, order 0.92"], "charges_e": ["Nb +0.87"], "dipole_D": 0.62, "symmetry_number": 1}}, "the_parted_bond_in_the_product": "H–O 3.71 Å, order 0.00", "reaction_enthalpy_at_298_K_kJ_mol": {"ωB97M-V": -76.9, "PW6B95-D3(BJ)": -72.3, "PBE0-D3(BJ)": -70.8, "r²SCAN-D4": -86.2, "range": "15.4 kJ/mol, 20% of their mean size", "signs": "agree"}, "of_which_zero_point_kJ_mol": 6.6, "reaction_entropy_at_298_K_J_mol_K": -163.9, "ωB97M-V_reaction_free_energy_at_1_bar_kJ_mol": {"100 °C": -15.2, "200 °C": 1.6, "300 °C": 18.3, "400 °C": 34.9}, "paths": [{"whole_spin": "singlet", "tries": 224, "path": "The lowest found. A lower one may exist.", "stages": [{"saddle_between": "the reactants' complex and the product, by descents on the potential, whose saddle is like this one", "imaginary_mode_cm-1": "1378i", "enthalpy_over_the_free_reactants_at_298_K_kJ_mol": {"ωB97M-V": 17.6, "PW6B95-D3(BJ)": 23.2, "PBE0-D3(BJ)": 14.1, "r²SCAN-D4": 0.9, "range": "22.3 kJ/mol, 160% of their mean size", "signs": "too near zero to tell"}, "of_which_zero_point_kJ_mol": -6.1, "entropy_at_298_K_J_mol_K": -170.9, "parting": ["H–O 1.23 Å, order 0.46"], "forming": ["Nb–O 2.35 Å, order 0.48", "H–N 1.28 Å, order 0.39"], "other_bonds_between_the_two": ["Nb–H 2.15 Å, order 0.14"], "charge_on_the_first_reactants_atoms_e": 0.15, "structure_Å": "Nb 0.00 0.00 0.00; C 1.24 3.04 -1.59; H 1.42 3.93 -2.22; H 2.14 2.85 -0.99; H 0.41 3.27 -0.90; C 0.90 1.82 -2.45; C -0.39 2.08 -3.25; H -1.23 2.29 -2.56; H -0.66 1.19 -3.84; H -0.27 2.94 -3.93; C 2.05 1.52 -3.41; H 2.98 1.31 -2.84; H 2.25 2.37 -4.08; H 1.82 0.63 -4.03; N 0.69 0.66 -1.60; C -2.59 -1.13 1.03; H -3.60 -0.74 0.81; H -2.20 -0.56 1.88; H -2.69 -2.19 1.33; N -1.72 -0.99 -0.13; C -2.24 -1.65 -1.31; H -1.54 -1.56 -2.14; H -2.40 -2.73 -1.12; H -3.22 -1.22 -1.60; C 0.97 -1.11 2.56; H -0.11 -1.30 2.55; H 1.48 -2.08 2.66; H 1.20 -0.50 3.45; N 1.38 -0.43 1.34; C 2.80 -0.17 1.28; H 3.06 0.32 0.33; H 3.12 0.49 2.11; H 3.39 -1.11 1.36; C -1.97 2.21 0.49; H -2.66 2.36 1.35; H -2.48 1.57 -0.24; H -1.81 3.20 0.03; N -0.72 1.61 0.92; C -0.06 2.42 1.93; H 0.20 3.42 1.53; H -0.71 2.57 2.81; H 0.87 1.94 2.26; C 1.98 -2.41 -1.17; H 2.13 -3.19 -1.94; H 2.86 -1.74 -1.20; H 1.97 -2.91 -0.19; O 0.79 -1.71 -1.41; H 0.92 -0.57 -1.86"}], "lowest_complexes_found": [{"what": "the reactants' complex", "enthalpy_over_the_free_reactants_at_298_K_kJ_mol": {"ωB97M-V": -27.9, "PW6B95-D3(BJ)": -26.6, "PBE0-D3(BJ)": -28.9, "r²SCAN-D4": -30.5, "range": "3.9 kJ/mol, 14% of their mean size", "signs": "agree"}, "entropy_at_298_K_J_mol_K": -143.8, "parting": ["H–O 0.98 Å, order 0.93"], "forming": ["Nb–O 3.75 Å, order 0.04", "H–N 2.03 Å, order 0.05"], "charge_on_the_first_reactants_atoms_e": 0.06}]}], "rates": {"°C": [100, 200, 300, 400], "log10_rate_constant_cm3_per_molecule_and_s": {"ωB97M-V": [-17.3, -16.8, -16.4, -16.1], "PW6B95-D3(BJ)": [-18.1, -17.4, -16.9, -16.6], "PBE0-D3(BJ)": [-16.9, -16.5, -16.1, -15.9], "r²SCAN-D4": [-15.4, -15.2, -15.1, -14.9], "range": [2.7, 2.2, 1.8, 1.7]}, "ωB97M-V_log10_chance_per_collision": [-8.0, -7.5, -7.2, -6.9], "ωB97M-V_limited_at_300_°C_by": "a saddle", "ωB97M-V_tunnelling_factor_at_the_highest_saddle": [3.1, 2.1, 1.6, 1.4]}, "doubts": ["A single product has to lose its energy in collisions, so at a reactor's low pressure the rate can be far lower, or the product may fall apart in another way."], "run_times": ["search over shapes, conformers and spins, with the learned potential OrbMol-v2, 2 runs (42 to 48 atoms): 233 to 317 s each on 16 vCPUs (AMD EPYC, Intel Xeon).", "ωB97X-D3(BJ) relaxations and vibrations, and single points in four functionals, in PySCF, 2 runs (42 to 48 atoms): 8,097 to 19,745 s each on 32 vCPUs (AMD EPYC).", "search over shapes, conformers and spins, with the learned potential OrbMol-v2 (6 atoms): 12 s on 4 vCPUs (AMD EPYC).", "ωB97X-D3(BJ) relaxations and vibrations, and single points in four functionals, in PySCF (6 atoms): 31 s on 4 vCPUs (AMD EPYC).", "search for a reaction's path, with the learned potential OrbMol-v2 (48 atoms): 3,306 s on 16 vCPUs (AMD EPYC).", "ωB97X-D3(BJ) saddle search and vibrations, and single points in four functionals, in PySCF (48 atoms): 10,554 s on 32 vCPUs (AMD EPYC).", "ωB97X-D3(BJ) relaxation of a complex, its vibrations, and single points in four functionals, in PySCF (48 atoms): 10,227 s on 32 vCPUs (AMD EPYC).", "search for a reaction's path, with the learned potential OrbMol-v2 (48 atoms): 2,559 s on 32 vCPUs (AMD EPYC)."]}